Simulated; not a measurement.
{"formula": "La4GdSe5", "space_group": "R-3m", "property": "Bader charges", "method": {"name": "r²SCAN+rVV10, with Bader's analysis of the density", "program": "our DFT code", "known_error": "In our tests on over 100 crystals, our DFT code's and VASP's mean charges of an element differed by 0.01 e in the median, and by about 0.3 e at most, in perchlorates, where our DFT code's match a calculation with all the electrons."}, "notes": ["A Bader charge is not an oxidation state: in a salt it's usually smaller, and in an alloy it also counts how the atoms share the space.", "Our own script averages the atoms' charges, and gives any maximum of the density on a bond between two like atoms of a non-metal or metalloid to those atoms.", "Electrons between the atoms, as in an electride, count as an atom's unless the density has a maximum there."], "caution": "The crystal's structure or ground state is in some doubt; see the notes after the results.", "structure": {"cell": {"a": 4.251, "c": 52.392}, "sites": [["La", "6c", 0, 0, 0.2007], ["La", "6c", 0, 0, 0.3982], ["Gd", "3a", 0, 0, 0], ["Se", "3b", 0, 0, 0.5], ["Se", "6c", 0, 0, 0.0987], ["Se", "6c", 0, 0, 0.303]], "relaxed_in": "r²SCAN+rVV10", "starting_structure": "a guess, made by putting other elements into another crystal's structure, and relaxing or resizing it with learned potentials"}, "values": {"mean_charges_e": {"La": 1.52, "Gd": 1.6, "Se": -1.54}, "mean_basin_volumes_Å3": {"La": 23.4, "Gd": 18.7, "Se": 32.2}}, "ground_state": {"method": "r²SCAN+rVV10", "program": "our DFT code", "energy_above_hull_meV_per_atom": 6, "magnetic_order": "antiferromagnetic"}, "notes_on_the_results": {"notes": ["The remaining notes are on the crystal's structure and ground state.", "r²SCAN+rVV10 can choose the wrong magnetic order in a metal."]}, "run_times": {"this_property": ["Our DFT code, r²SCAN+rVV10 single point with Bader charges (20 atoms, 168 k-points, spin-polarised): 2.5 min on 16 vCPUs (Intel Xeon)."]}}